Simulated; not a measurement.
{"series": "Selective deposition: RuCp₂ [bis(cyclopentadienyl)ruthenium] on a layer of each inhibitor on bare Ru(0001)", "what_changes": "the inhibitor", "about": "These values are gathered from the members' own records, and the series may have further members that aren't given here. A pair of members is compared in the methods that have both. The methods disagree on it if two put it in opposite orders, each by more than any stated margin, and it's otherwise too close to tell if one is within that margin. Signs are counted likewise. A percentage is null where the mean size is within the margin. Agreement between methods doesn't show that they're right.", "quantities": [{"quantity": "the whole precursor's adsorption energy on the full layer, in eV", "methods_and_checks": ["Plane-wave PAW DFT on slabs in the DFT code. Learned potentials proposed the structures, r²SCAN+rVV10 converged them, and any other method is a single point on those. Energies have no zero-point terms. Each member has the fastest of its searched reactions, by transition-state theory at 250 °C and 10 Pa, so the sort can change along the series. A product can fall back until its by-product leaves, or until a further step uses it up, which is assumed to take a second. An H atom that splits off an arriving molecule on a metal is assumed not to return. The layer is one packing in a small periodic cell, on an ideal slab, and a missing molecule repeats in every cell. A real layer has a range of gaps, and boundaries and dirt, and can spread aside to make room. A co-reactant can also change it, as by hydrolysing a silane's remaining ligands. So these numbers don't say whether a real film grows. No barrier in a layer has been checked against a measurement. Forty cases on layers were searched again, from another seed and with twice the effort. In r²SCAN+rVV10, 76 bound states moved by 0.06 eV on average (5% of the binding), and three were lower by 0.2 to 0.9 eV. 126 reactions' tops moved by 0.15 eV (13% of their mean distance from the gas's level): 12 were lower by 0.2 to 1.3 eV, and 14 higher by 0.2 to 1.0. So the fastest rate at 250 °C moved over a hundredfold on 17 of 75 faces. Both searches share their potentials and their rules for sites, and can miss the same path. These are calculated steps on ideal slabs, and no forecast of whether or where a film grows, even where the methods agree. A rule that we built on such steps called 22 of 50 published cases of selective deposition rightly (44%), where always saying “no selectivity” gets 25."], "members": [{"member": "AcOH [acetic acid]", "r²SCAN+rVV10": -0.38, "rev-vdW-DF2": -0.32, "optB88-vdW": -0.47}, {"member": "BuSH [butanethiol]", "r²SCAN+rVV10": -0.52, "rev-vdW-DF2": -0.52, "optB88-vdW": -0.76}, {"member": "EtOH [ethanol]", "r²SCAN+rVV10": -0.54, "rev-vdW-DF2": -0.46, "optB88-vdW": -0.65}, {"member": "Hacac [acetylacetone (enol)]", "r²SCAN+rVV10": -0.82, "rev-vdW-DF2": -0.71, "optB88-vdW": -0.94}, {"member": "Si(nPr)(OMe)₃ [trimethoxy(propyl)silane]", "r²SCAN+rVV10": -0.73, "rev-vdW-DF2": -0.62, "optB88-vdW": -0.86}, {"member": "SiMe₂(NMe₂)₂ [bis(dimethylamino)dimethylsilane]", "r²SCAN+rVV10": -0.78, "rev-vdW-DF2": -0.66, "optB88-vdW": -0.88}, {"member": "SiMe₃(NMe₂) [(dimethylamino)trimethylsilane]", "r²SCAN+rVV10": -0.56, "rev-vdW-DF2": -0.48, "optB88-vdW": -0.67}, {"member": "aniline", "r²SCAN+rVV10": -0.93, "rev-vdW-DF2": -0.76, "optB88-vdW": -0.97}, {"member": "butanal", "r²SCAN+rVV10": -0.72, "rev-vdW-DF2": -0.61, "optB88-vdW": -0.83}, {"member": "hexyne [3-hexyne]", "r²SCAN+rVV10": -0.68, "rev-vdW-DF2": -0.57, "optB88-vdW": -0.79}]}, {"quantity": "the energy of the fastest reaction's top on the full layer, from the reactants, in eV", "methods_and_checks": ["Plane-wave PAW DFT on slabs in the DFT code. Learned potentials proposed the structures, r²SCAN+rVV10 converged them, and any other method is a single point on those. Energies have no zero-point terms. Each member has the fastest of its searched reactions, by transition-state theory at 250 °C and 10 Pa, so the sort can change along the series. A product can fall back until its by-product leaves, or until a further step uses it up, which is assumed to take a second. An H atom that splits off an arriving molecule on a metal is assumed not to return. The layer is one packing in a small periodic cell, on an ideal slab, and a missing molecule repeats in every cell. A real layer has a range of gaps, and boundaries and dirt, and can spread aside to make room. A co-reactant can also change it, as by hydrolysing a silane's remaining ligands. So these numbers don't say whether a real film grows. No barrier in a layer has been checked against a measurement. Forty cases on layers were searched again, from another seed and with twice the effort. In r²SCAN+rVV10, 76 bound states moved by 0.06 eV on average (5% of the binding), and three were lower by 0.2 to 0.9 eV. 126 reactions' tops moved by 0.15 eV (13% of their mean distance from the gas's level): 12 were lower by 0.2 to 1.3 eV, and 14 higher by 0.2 to 1.0. So the fastest rate at 250 °C moved over a hundredfold on 17 of 75 faces. Both searches share their potentials and their rules for sites, and can miss the same path. These are calculated steps on ideal slabs, and no forecast of whether or where a film grows, even where the methods agree. A rule that we built on such steps called 22 of 50 published cases of selective deposition rightly (44%), where always saying “no selectivity” gets 25."], "members": [{"member": "AcOH [acetic acid]", "note": "[C₂H₃O₂]* + RuCp₂ → C₅H₅* + [C₂H₃O₂]Ru(C₅H₅)*, where the inhibitor's group is in square brackets. Its top is a constrained structure, and no saddle.", "r²SCAN+rVV10": 5.7, "rev-vdW-DF2": 6.03, "optB88-vdW": 5.77}, {"member": "BuSH [butanethiol]", "note": "[C₄H₉S]* + RuCp₂ → C₅H₅* + [C₄H₉S]Ru(C₅H₅), where the inhibitor's group is in square brackets. Its top is a constrained structure, and no saddle. Somewhere on its path other bonds changed too, or an inhibitor was pushed up.", "r²SCAN+rVV10": 3.68, "rev-vdW-DF2": 3.96, "optB88-vdW": 3.7}, {"member": "EtOH [ethanol]", "note": "RuCp₂ → C₁₀H₉Ru* + H*, by C–H scission. Somewhere on its path inhibitors have moved across the face, with no barrier calculated for that.", "r²SCAN+rVV10": 0.51, "rev-vdW-DF2": 0.94, "optB88-vdW": 0.85}, {"member": "Hacac [acetylacetone (enol)]", "note": "RuCp₂ → C₁₀H₉Ru* + H*, by C–H scission. Somewhere on its path inhibitors have moved across the face, with no barrier calculated for that.", "r²SCAN+rVV10": 0.65, "rev-vdW-DF2": 0.78, "optB88-vdW": 0.57}, {"member": "Si(nPr)(OMe)₃ [trimethoxy(propyl)silane]", "note": "RuCp₂ → C₁₀H₉Ru* + H*, by C–H scission. Somewhere on its path inhibitors have moved across the face, with no barrier calculated for that.", "r²SCAN+rVV10": 0.27, "rev-vdW-DF2": 0.6, "optB88-vdW": 0.47}, {"member": "SiMe₂(NMe₂)₂ [bis(dimethylamino)dimethylsilane]", "note": "RuCp₂ → C₁₀H₉Ru* + H*, by C–H scission. Somewhere on its path inhibitors have moved across the face, with no barrier calculated for that.", "r²SCAN+rVV10": 0.59, "rev-vdW-DF2": 0.84, "optB88-vdW": 0.74}, {"member": "aniline", "note": "RuCp₂ → C₁₀H₉Ru* + H*, by C–H scission.", "r²SCAN+rVV10": -0.51, "rev-vdW-DF2": -0.23, "optB88-vdW": -0.29}, {"member": "butanal", "note": "RuCp₂ → C₁₀H₉Ru* + H*, by C–H scission. Somewhere on its path inhibitors have moved across the face, with no barrier calculated for that.", "r²SCAN+rVV10": 1.15, "rev-vdW-DF2": 1.33, "optB88-vdW": 1.07}, {"member": "hexyne [3-hexyne]", "note": "RuCp₂ → C₁₀H₉Ru* + H*, by C–H scission. Somewhere on its path inhibitors have moved across the face, with no barrier calculated for that.", "r²SCAN+rVV10": 2.18, "rev-vdW-DF2": 2.53, "optB88-vdW": 2.35}]}, {"quantity": "the whole precursor's adsorption energy on the layer with one molecule missing, in eV", "methods_and_checks": ["Plane-wave PAW DFT on slabs in the DFT code. Learned potentials proposed the structures, r²SCAN+rVV10 converged them, and any other method is a single point on those. Energies have no zero-point terms. Each member has the fastest of its searched reactions, by transition-state theory at 250 °C and 10 Pa, so the sort can change along the series. A product can fall back until its by-product leaves, or until a further step uses it up, which is assumed to take a second. An H atom that splits off an arriving molecule on a metal is assumed not to return. The layer is one packing in a small periodic cell, on an ideal slab, and a missing molecule repeats in every cell. A real layer has a range of gaps, and boundaries and dirt, and can spread aside to make room. A co-reactant can also change it, as by hydrolysing a silane's remaining ligands. So these numbers don't say whether a real film grows. No barrier in a layer has been checked against a measurement. Forty cases on layers were searched again, from another seed and with twice the effort. In r²SCAN+rVV10, 76 bound states moved by 0.06 eV on average (5% of the binding), and three were lower by 0.2 to 0.9 eV. 126 reactions' tops moved by 0.15 eV (13% of their mean distance from the gas's level): 12 were lower by 0.2 to 1.3 eV, and 14 higher by 0.2 to 1.0. So the fastest rate at 250 °C moved over a hundredfold on 17 of 75 faces. Both searches share their potentials and their rules for sites, and can miss the same path. These are calculated steps on ideal slabs, and no forecast of whether or where a film grows, even where the methods agree. A rule that we built on such steps called 22 of 50 published cases of selective deposition rightly (44%), where always saying “no selectivity” gets 25."], "members": [{"member": "AcOH [acetic acid]", "r²SCAN+rVV10": -0.51, "rev-vdW-DF2": -0.4, "optB88-vdW": -0.6}, {"member": "BuSH [butanethiol]", "r²SCAN+rVV10": -0.58, "rev-vdW-DF2": -0.43, "optB88-vdW": -0.67}, {"member": "EtOH [ethanol]", "r²SCAN+rVV10": -0.66, "rev-vdW-DF2": -0.54, "optB88-vdW": -0.76}, {"member": "Hacac [acetylacetone (enol)]", "r²SCAN+rVV10": -0.87, "rev-vdW-DF2": -0.66, "optB88-vdW": -0.87}, {"member": "Si(nPr)(OMe)₃ [trimethoxy(propyl)silane]", "note": "It binds more strongly beyond a barrier to its entry.", "r²SCAN+rVV10": -1.04, "rev-vdW-DF2": -0.9, "optB88-vdW": -1.16}, {"member": "SiMe₂(NMe₂)₂ [bis(dimethylamino)dimethylsilane]", "note": "It binds more strongly beyond a barrier to its entry.", "r²SCAN+rVV10": -1.05, "rev-vdW-DF2": -0.91, "optB88-vdW": -1.16}, {"member": "SiMe₃(NMe₂) [(dimethylamino)trimethylsilane]", "r²SCAN+rVV10": -1.0, "rev-vdW-DF2": -0.72, "optB88-vdW": -0.81}, {"member": "aniline", "r²SCAN+rVV10": -2.4, "rev-vdW-DF2": -2.05, "optB88-vdW": -1.96}, {"member": "butanal", "r²SCAN+rVV10": -0.89, "rev-vdW-DF2": -0.78, "optB88-vdW": -1.02}, {"member": "hexyne [3-hexyne]", "r²SCAN+rVV10": -0.59, "rev-vdW-DF2": -0.46, "optB88-vdW": -0.66}]}, {"quantity": "the energy of the fastest reaction's top on the layer with one molecule missing, from the reactants, in eV", "methods_and_checks": ["Plane-wave PAW DFT on slabs in the DFT code. Learned potentials proposed the structures, r²SCAN+rVV10 converged them, and any other method is a single point on those. Energies have no zero-point terms. Each member has the fastest of its searched reactions, by transition-state theory at 250 °C and 10 Pa, so the sort can change along the series. A product can fall back until its by-product leaves, or until a further step uses it up, which is assumed to take a second. An H atom that splits off an arriving molecule on a metal is assumed not to return. The layer is one packing in a small periodic cell, on an ideal slab, and a missing molecule repeats in every cell. A real layer has a range of gaps, and boundaries and dirt, and can spread aside to make room. A co-reactant can also change it, as by hydrolysing a silane's remaining ligands. So these numbers don't say whether a real film grows. No barrier in a layer has been checked against a measurement. Forty cases on layers were searched again, from another seed and with twice the effort. In r²SCAN+rVV10, 76 bound states moved by 0.06 eV on average (5% of the binding), and three were lower by 0.2 to 0.9 eV. 126 reactions' tops moved by 0.15 eV (13% of their mean distance from the gas's level): 12 were lower by 0.2 to 1.3 eV, and 14 higher by 0.2 to 1.0. So the fastest rate at 250 °C moved over a hundredfold on 17 of 75 faces. Both searches share their potentials and their rules for sites, and can miss the same path. These are calculated steps on ideal slabs, and no forecast of whether or where a film grows, even where the methods agree. A rule that we built on such steps called 22 of 50 published cases of selective deposition rightly (44%), where always saying “no selectivity” gets 25."], "members": [{"member": "AcOH [acetic acid]", "note": "RuCp₂ → C₁₀H₉Ru* + H*, by C–H scission.", "r²SCAN+rVV10": 2.23, "rev-vdW-DF2": 2.58, "optB88-vdW": 2.48}, {"member": "BuSH [butanethiol]", "note": "RuCp₂ → C₁₀H₉Ru* + H*, by C–H scission.", "r²SCAN+rVV10": 0.65, "rev-vdW-DF2": 0.97, "optB88-vdW": 0.72}, {"member": "EtOH [ethanol]", "note": "RuCp₂ → C₁₀H₉Ru* + H*, by C–H scission. Its top is a constrained structure, and no saddle. Somewhere on its path inhibitors have moved across the face, with no barrier calculated for that.", "r²SCAN+rVV10": -0.44, "rev-vdW-DF2": -0.17, "optB88-vdW": -0.37}, {"member": "Hacac [acetylacetone (enol)]", "note": "RuCp₂ → C₁₀H₉Ru* + H*, by C–H scission.", "r²SCAN+rVV10": -0.48, "rev-vdW-DF2": -0.2, "optB88-vdW": -0.31}, {"member": "Si(nPr)(OMe)₃ [trimethoxy(propyl)silane]", "note": "RuCp₂ → C₁₀H₉Ru* + H*, by C–H scission. Its top is a constrained structure, and no saddle.", "r²SCAN+rVV10": -0.55, "rev-vdW-DF2": -0.22, "optB88-vdW": -0.39}, {"member": "SiMe₂(NMe₂)₂ [bis(dimethylamino)dimethylsilane]", "note": "RuCp₂ → C₁₀H₉Ru* + H*, by C–H scission. Its top is a constrained structure, and no saddle.", "r²SCAN+rVV10": -0.65, "rev-vdW-DF2": -0.37, "optB88-vdW": -0.46}, {"member": "aniline", "note": "RuCp₂ → C₁₀H₉Ru* + H*, by C–H scission.", "r²SCAN+rVV10": -1.6, "rev-vdW-DF2": -1.25, "optB88-vdW": -1.14}, {"member": "butanal", "note": "RuCp₂ → C₁₀H₉Ru* + H*, by C–H scission. Somewhere on its path inhibitors have moved across the face, with no barrier calculated for that.", "r²SCAN+rVV10": -0.67, "rev-vdW-DF2": -0.36, "optB88-vdW": -0.43}, {"member": "hexyne [3-hexyne]", "note": "RuCp₂ → C₁₀H₉Ru* + H*, by C–H scission.", "r²SCAN+rVV10": 0.6, "rev-vdW-DF2": 0.92, "optB88-vdW": 0.84}]}]}